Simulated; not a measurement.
{"material": "Pm-3m ZrRu(100) on F-43m ZnTe(110)", "family": "metals on semiconductors and insulators", "design": {"substrate": "ZnTe", "film": "ZrRu", "fit": 1}, "method": "One abrupt interface between two stoichiometric slabs in vacuum, at 0 K, with the film strained to the substrate. Indices are on the axes of each space group's standard setting. Each crystal was relaxed beforehand in r²SCAN+rVV10 in VASP. The learned potential PET-MAD ranked its faces and endings, and with D3 chose the arrangement, and but for magnetic metals and some other magnets set the film's thinning and inner displacements and each slab's far face, which DFT holds as they are. r²SCAN+rVV10 in our DFT code (PAW, 480 eV, dipole correction) relaxed up to 6 Å on each side of the interface, and the same atoms of each slab alone, for up to three pairs of endings. The values are those of the pair with the highest work of separation less the cost of its two cuts, which is the potential's less what the bare slabs gain in DFT. Band edges are those of the unstrained bulk crystals in HSE06, plus any spin–orbit shift from r²SCAN in VASP, lined up by the atoms' potentials in each slab's middle, and followed to the interface along any field there.", "check_against_measurements": {"summary": "The barriers were compared with published measurements on 249 pairs, whatever face was measured and with a pair's two barriers related by its measured gap, and were 0.45 eV off for electrons and 0.53 for holes (root mean square), with the largest misses on wide gaps. Their differences between two substrates under one metal beat predicting none, though for electrons only narrowly without the gaps of over 5 eV, but those between two metals on one substrate didn't: they were 0.44 eV off against 0.38, though 70% of those measured at 0.2 eV or more had the right sign. The works were compared with those of 62 pairs, mostly from liquid drops on ceramics or glass and then raised by 28% (the median by which the solid metals' calculated surface energies exceed their liquids' measured surface tensions), and were 0.76 J/m² too high on average, most of all on nitrides, SiC and diamond, and their differences were worse than predicting none (1.04 against 0.54 J/m²). The dipole is unchecked. Where two metals' barriers were calculated to differ by 0.65 eV or more, the measured difference was typically a third of that, so a ranking of metals is the calculation's, and may not hold in real contacts. The 25 electron barriers that were calculated at 0.6 eV or less, with 1.5 eV or more for holes, were 0.5 eV too low on average. About a fifth of the library was added after this comparison: most of its magnets, ordered alloys and semimetals, every crystal of over 24 atoms, and those with Pr, Nd or a noble gas. Eleven electron barriers with those metals, seven of them Cr's, were then 0.77 eV off, or 0.43 without Cr on BN, which was 2.2 eV too low. Three more were stopped unfinished.", "properties": {"electron barrier": {"bar": "missed, with an error in a change of substrate of 0.63 eV, against a bar of 0.40 and 1.31 for predicting no change", "least_change_taken_as_resolved": "0.65 eV"}, "hole barrier": {"bar": "missed, with an error in a change of substrate of 0.80 eV, against a bar of 0.40 and 1.71 for predicting no change", "least_change_taken_as_resolved": "0.8 eV"}}, "failed": {"a barrier's change between two metals on one substrate": "an error of 0.44 eV, against a bar of 0.40 and 0.38 for predicting no change", "work of separation": "an error in a change of 1.04 J/m², against a bar of 0.45 and 0.54 for predicting no change"}}, "known_limit": "Against measurements of liquid metals on crystals with a gap, this method's works of separation did worse than predicting no change. They are those of ideal, clean faces, and can be many times the measured ones, above all on diamond, SiC and nitrides. Our DFT code often warns that a k-mesh, which is shifted off Γ, lacks the crystal's symmetry. For 107 bulk crystals with that warning, the HSE06 gaps were within 0.1 eV of VASP's. Its effect on the slabs is untested.", "warnings": ["Nothing tests how far the two crystals would react in time, or whether this interface could be grown. Other faces, endings or oxygen contents can give very different values."], "caution": "Some of these results are doubtful; see the notes after them.", "substrate": {"formula": "ZnTe", "space_group": "F-43m", "lattice_lengths_A": [6.085, 6.085, 6.085], "face": "(110)", "cells_in_the_ending": 1, "outer_planes_before_relaxing": "ZnTe, ZnTe at 2.2 Å", "on_the_relaxed_bare_face": "each element's outermost atom lies at a depth of 0.0 Å for Te and 0.7 Å for Zn", "hse06_gap_eV": 2.03, "r2scan_rvv10_gap_without_spin_orbit_coupling_eV": 1.83, "spin_orbit_coupling_included": true, "bare_ionisation_energy_eV": 5.37, "bare_electron_affinity_eV": 3.34}, "film": {"formula": "ZrRu", "space_group": "Pm-3m", "lattice_lengths_A": [3.254, 3.254, 3.254], "face": "(100)", "cells_in_the_ending": 1, "outer_planes_before_relaxing": "Ru, Zr at 1.6 Å", "on_the_relaxed_bare_face": "each element's outermost atom lies at a depth of 0.0 Å for Ru and 1.2 Å for Zr", "note": "The lattice lengths are the unstrained crystal's, and the bare levels the strained film's.", "bare_work_function_eV": 4.02}, "fit": "12 cells of ZrRu(100) on 5 of ZnTe(110), with [01-3] along [1-11], in 130.9 Å² and 186 atoms; the film is strained by +4.5% and −1.4% in the plane and −0.6% along its normal", "values": {"electron_barrier_eV": 1.52, "hole_barrier_eV": 0.52, "work_of_separation_J_per_m2": 2.14, "shortest_distance_across_A": 2.56, "interface_dipole_eV": -0.83}, "standard_errors": {}, "definitions": {"electron_barrier_eV": "The substrate's conduction edge less the Fermi level.", "hole_barrier_eV": "The Fermi level less the substrate's valence edge.", "work_of_separation_J_per_m2": "The energy to part the interface into two relaxed slabs, with the film still strained.", "shortest_distance_across_A": "The shortest distance between an atom of the substrate and one of the film.", "interface_dipole_eV": "How far joining raises the film's levels against the substrate's, from where a common vacuum level puts them."}, "search": ["the learned potential PET-MAD, with D3's dispersion, relaxed 32 placings of 2 pairs of endings, and has a work of separation of 2.20 J/m² for this one", "ZnTe ends, before relaxing and in one cell of its face, in ZnTe, ZnTe at 2.2 Å", "ZrRu ends, before relaxing and in one cell of its face, in Ru, Zr at 1.6 Å"], "other_endings": ["in the same DFT with ZrRu ending in Zr, Ru at 1.6 Å, which ranks 0.19 J/m² behind: electron barrier 1.08 eV, hole barrier 0.95 eV, dipole −0.32 eV and work of separation 1.94 J/m², with a bare work function of 4.10 eV for ZrRu and Zr–Zn nearest across (its joined cell's furthest atom, of Zn, moved 2.12 Å; less sure, for a rearranged joined cell and the start of a reaction or of mixing)"], "bonding": "shortest distance across 2.56 Å (Ru–Zn, the film's atom first); contacts within 1.17 times their covalent radii and 0.7 Å of both atoms' shortest: Ru–Zn 17.6 per nm² at 2.56–3.06 Å, Ru–Te 15.3 per nm² at 2.63–3.16 Å, Zr–Zn 4.6 per nm² at 2.86–2.93 Å, Zr–Te 3.8 per nm² at 3.07–3.23 Å", "structure": {"cell_A": [[-8.606, 6.085, 0.0], [-4.303, -12.171, 0.0], [0.0, 0.0, 43.2]], "symbols": "Zn Te Zn Te Zn Te Zn Te Zn Te Zn Te Zn Te Zn Te Zn Te Zn Te Zn Te Zn Te Zn Te Zn Te Zn Te Zn Te Zn Te Zn Te Zn Te Zn Te Zn Te Zn Te Zn Te Zn Te Zn Te Zn Te Zn Te Zn Te Zn Te Zn Te Zn Te Zn Te Zn Te Zn Te Zn Te Zn Te Zn Te Zn Te Zn Te Zn Te Zn Te Zn Te Zn Te Zn Te Zn Te Zr Ru Zr Ru Zr Ru Zr Ru Zr Ru Zr Ru Zr Ru Zr Ru Zr Ru Zr Ru Zr Ru Zr Ru Zr Ru Zr Ru Zr Ru Zr Ru Zr Ru Zr Ru Zr Ru Zr Ru Zr Ru Zr Ru Zr Ru Zr Ru Zr Ru Zr Ru Zr Ru Zr Ru Zr Ru Zr Ru Zr Ru Zr Ru Zr Ru Zr Ru Zr Ru Zr Ru Zr Ru Zr Ru Zr Ru Zr Ru Zr Ru Zr Ru Zr Ru Zr Ru Zr Ru Zr Ru Zr Ru Zr Ru", "substrate_atoms": 90, "positions_from_the_learned_potential_A": [[-8.61, -6.55, 7.25], [-6.46, -1.69, 6.52], [-6.46, -3.03, 8.78], [-8.61, -4.56, 8.89], [-8.61, -0.01, 11.03], [-6.45, -1.54, 10.99], [-6.45, -3.04, 13.16], [-8.61, -4.56, 13.16], [-8.61, -6.09, 15.31], [-6.45, -1.52, 15.31], [-6.45, -3.04, 17.46], [-8.61, -4.56, 17.46], [-8.56, -6.22, 19.48], [-6.46, -1.48, 19.62], [-6.47, -3.37, 21.38], [-8.53, -4.95, 21.75], [-7.88, -6.16, 24.18], [-6.42, -2.97, 24.04], [-8.61, -0.47, 7.25], [-6.46, 4.4, 6.52], [-6.46, 3.06, 8.78], [-8.61, 1.53, 8.89], [-8.61, 6.07, 11.03], [-6.45, 4.55, 10.99], [-6.45, 3.04, 13.16], [-8.61, 1.52, 13.16], [-8.61, -0.0, 15.31], [-10.76, -7.61, 15.31], [-6.45, 3.04, 17.46], [-8.61, 1.52, 17.46], [-8.66, -0.05, 19.55], [-10.79, -7.56, 19.56], [-6.56, 3.0, 21.59], [-8.72, 1.56, 21.62], [-8.78, 0.98, 24.21], [-7.25, 4.2, 23.94], [-4.31, -6.55, 7.25], [-2.15, -1.69, 6.52], [-2.15, -3.03, 8.78], [-4.31, -4.56, 8.89], [-4.3, -0.01, 11.03], [-2.15, -1.54, 10.99], [-2.15, -3.04, 13.16], [-4.3, -4.56, 13.16], [-4.3, -6.09, 15.31], [-2.15, -1.52, 15.31], [-2.15, -3.04, 17.46], [-4.3, -4.56, 17.46], [-4.24, -6.19, 19.55], [-2.18, -1.33, 19.49], [-2.08, -2.81, 21.56], [-4.1, -4.45, 21.54], [-3.32, -4.23, 24.18], [-2.38, -1.19, 23.89], [-4.31, -0.47, 7.25], [-6.46, -7.77, 6.52], [-6.46, -9.11, 8.78], [-4.31, 1.53, 8.89], [-8.61, -6.1, 11.03], [-6.45, -7.62, 10.99], [-6.45, -9.13, 13.16], [-4.3, 1.52, 13.16], [-4.3, -0.0, 15.31], [-6.45, -7.61, 15.31], [-6.45, -9.13, 17.46], [-4.3, 1.52, 17.46], [-4.36, 0.15, 19.72], [-6.41, -7.7, 19.71], [-6.43, -9.02, 22.05], [-4.42, 1.56, 21.99], [-5.54, 0.24, 24.21], [-4.79, -7.14, 23.83], [-8.61, 5.62, 7.25], [-10.76, -1.69, 6.52], [-10.76, -3.03, 8.78], [-4.31, -10.64, 8.89], [-4.3, -6.1, 11.03], [-10.76, -1.54, 10.99], [-10.76, -3.04, 13.16], [-4.3, -10.65, 13.16], [0.0, 0.0, 15.31], [-10.76, -1.52, 15.31], [-10.76, -3.04, 17.46], [-4.3, -10.65, 17.46], [-4.31, -12.08, 19.63], [-10.72, -1.64, 19.67], [-10.62, -3.32, 21.7], [-4.26, -10.72, 21.9], [-5.51, -10.2, 24.25], [-9.92, -2.11, 24.05], [-4.44, 3.06, 36.68], [-6.6, 2.04, 35.19], [-4.44, 3.06, 33.5], [-6.6, 2.04, 31.91], [-4.44, 3.05, 30.21], [-6.59, 2.03, 28.69], [-4.46, 3.02, 26.86], [-6.76, 2.11, 25.57], [-7.67, 4.08, 36.68], [-1.22, -3.03, 35.19], [-7.67, 4.07, 33.5], [-1.22, -3.03, 31.91], [-7.66, 4.07, 30.27], [-1.21, -3.05, 28.7], [-7.69, 4.08, 27.03], [-1.33, -3.04, 25.53], [-2.29, -0.99, 36.68], [-4.44, -2.02, 35.19], [-2.29, -1.0, 33.5], [-4.44, -2.01, 31.91], [-2.29, -1.0, 30.27], [-4.43, -2.02, 28.7], [-2.26, -1.01, 27.04], [-4.44, -2.02, 25.5], [-5.52, 0.02, 36.68], [-7.67, -1.0, 35.19], [-5.52, 0.02, 33.5], [-7.67, -1.0, 31.91], [-5.52, 0.02, 30.26], [-7.67, -1.0, 28.69], [-5.5, 0.01, 27.01], [-7.6, -1.04, 25.52], [-8.74, 1.03, 36.68], [-2.29, -6.07, 35.19], [-8.74, 1.03, 33.5], [-2.29, -6.07, 31.91], [-8.74, 1.03, 30.27], [-2.29, -6.08, 28.7], [-8.75, 1.01, 27.04], [-2.22, -6.15, 25.56], [-3.37, -4.04, 36.68], [-5.52, -5.06, 35.19], [-3.36, -4.04, 33.5], [-5.52, -5.06, 31.91], [-3.36, -4.05, 30.27], [-5.53, -5.06, 28.71], [-3.36, -4.05, 27.01], [-5.52, -5.09, 25.51], [-6.59, -3.02, 36.68], [-8.75, -4.05, 35.19], [-6.59, -3.03, 33.5], [-8.75, -4.04, 31.91], [-6.59, -3.03, 30.29], [-8.75, -4.06, 28.68], [-6.58, -3.03, 27.1], [-8.49, -3.94, 25.55], [-9.82, -2.01, 36.68], [-3.37, -9.12, 35.19], [-9.82, -2.01, 33.5], [-3.37, -9.11, 31.91], [-9.82, -2.02, 30.27], [-3.37, -9.13, 28.66], [-9.81, -2.06, 27.04], [-3.51, -8.9, 25.51], [-4.44, -7.08, 36.68], [-6.6, -8.1, 35.19], [-4.44, -7.08, 33.5], [-6.6, -8.1, 31.91], [-4.45, -7.09, 30.27], [-6.61, -8.12, 28.68], [-4.44, -7.08, 27.04], [-6.55, -8.11, 25.51], [-7.67, -6.06, 36.68], [-9.82, -7.09, 35.19], [-7.67, -6.07, 33.5], [-9.82, -7.09, 31.91], [-7.68, -6.08, 30.27], [-9.82, -7.08, 28.67], [-7.66, -6.1, 27.03], [-9.81, -7.09, 25.63], [-10.9, -5.05, 36.68], [-0.14, 0.01, 35.19], [-10.89, -5.05, 33.5], [-0.14, 0.01, 31.91], [-10.89, -5.06, 30.2], [-0.12, 0.01, 28.67], [-10.91, -5.05, 26.82], [-0.21, -0.17, 25.49], [-5.52, -10.12, 36.68], [-3.37, 1.03, 35.19], [-5.52, -10.13, 33.5], [-3.37, 1.03, 31.91], [-5.52, -10.13, 30.26], [-3.37, 1.03, 28.68], [-5.52, -10.16, 27.02], [-3.26, 0.88, 25.52]], "relaxed_positions_A": [[-8.61, -6.55, 7.25], [-6.46, -1.69, 6.52], [-6.46, -3.03, 8.78], [-8.61, -4.56, 8.89], [-8.61, -0.01, 11.03], [-6.45, -1.54, 10.99], [-6.45, -3.04, 13.16], [-8.61, -4.56, 13.16], [-8.61, -6.09, 15.31], [-6.45, -1.52, 15.31], [-6.45, -3.04, 17.46], [-8.61, -4.56, 17.46], [-8.42, -6.32, 19.43], [-6.47, -1.48, 19.62], [-6.45, -3.38, 21.36], [-8.46, -4.99, 21.71], [-7.97, -6.13, 24.15], [-6.39, -2.98, 24.06], [-8.61, -0.47, 7.25], [-6.46, 4.4, 6.52], [-6.46, 3.06, 8.78], [-8.61, 1.53, 8.89], [-8.61, 6.07, 11.03], [-6.45, 4.55, 10.99], [-6.45, 3.04, 13.16], [-8.61, 1.52, 13.16], [-8.61, 0.0, 15.31], [-10.76, -7.61, 15.31], [-6.45, 3.04, 17.46], [-8.61, 1.52, 17.46], [-8.7, -0.1, 19.52], [-10.77, -7.55, 19.54], [-6.68, 2.91, 21.46], [-8.81, 1.48, 21.6], [-8.73, 1.01, 24.19], [-7.31, 4.14, 23.92], [-4.31, -6.55, 7.25], [-2.15, -1.69, 6.52], [-2.15, -3.03, 8.78], [-4.31, -4.56, 8.89], [-4.3, -0.01, 11.03], [-2.15, -1.54, 10.99], [-2.15, -3.04, 13.16], [-4.3, -4.56, 13.16], [-4.3, -6.09, 15.31], [-2.15, -1.52, 15.31], [-2.15, -3.04, 17.46], [-4.3, -4.56, 17.46], [-4.37, -6.28, 19.51], [-2.14, -1.3, 19.47], [-2.11, -2.83, 21.5], [-4.11, -4.47, 21.54], [-3.27, -4.23, 24.15], [-2.43, -1.19, 23.85], [-4.31, -0.47, 7.25], [-6.46, -7.77, 6.52], [-6.46, -9.11, 8.78], [-4.31, 1.53, 8.89], [-8.61, -6.1, 11.03], [-6.45, -7.62, 10.99], [-6.45, -9.13, 13.16], [-4.3, 1.52, 13.16], [-4.3, 0.0, 15.31], [-6.45, -7.61, 15.31], [-6.45, -9.13, 17.46], [-4.3, 1.52, 17.46], [-4.35, 0.11, 19.68], [-6.4, -7.87, 19.76], [-8.35, -9.01, 24.12], [-4.62, 1.44, 22.05], [-5.72, 0.19, 24.17], [-4.65, -7.11, 23.92], [-8.61, 5.62, 7.25], [-10.76, -1.69, 6.52], [-10.76, -3.03, 8.78], [-4.31, -10.64, 8.89], [-4.3, -6.1, 11.03], [-10.76, -1.54, 10.99], [-10.76, -3.04, 13.16], [-4.3, -10.65, 13.16], [0.0, 0.0, 15.31], [-10.76, -1.52, 15.31], [-10.76, -3.04, 17.46], [-4.3, -10.65, 17.46], [-4.27, -12.02, 19.69], [-10.76, -1.67, 19.68], [-10.59, -3.43, 21.68], [-4.19, -10.8, 22.01], [-5.47, -10.1, 24.19], [-9.84, -2.03, 23.99], [-4.41, 3.06, 36.69], [-6.56, 2.03, 35.21], [-4.4, 3.05, 33.51], [-6.56, 2.04, 31.92], [-4.41, 3.05, 30.29], [-6.56, 2.02, 28.73], [-4.42, 3.01, 27.03], [-6.71, 2.13, 25.62], [-7.63, 4.07, 36.69], [-1.18, -3.04, 35.21], [-7.63, 4.07, 33.51], [-1.18, -3.04, 31.92], [-7.63, 4.07, 30.3], [-1.18, -3.04, 28.73], [-7.69, 4.07, 27.07], [-1.23, -2.97, 25.52], [-2.25, -1.0, 36.69], [-4.41, -2.02, 35.21], [-2.25, -1.0, 33.51], [-4.41, -2.02, 31.92], [-2.27, -1.0, 30.3], [-4.41, -2.02, 28.72], [-2.23, -1.0, 27.06], [-4.38, -2.0, 25.54], [-5.48, 0.01, 36.69], [-7.64, -1.01, 35.21], [-5.48, 0.01, 33.51], [-7.64, -1.01, 31.92], [-5.49, 0.01, 30.29], [-7.64, -1.0, 28.73], [-5.48, 0.02, 27.03], [-7.69, -1.06, 25.52], [-8.71, 1.03, 36.69], [-2.26, -6.08, 35.21], [-8.71, 1.02, 33.51], [-2.26, -6.08, 31.92], [-8.71, 1.02, 30.3], [-2.26, -6.07, 28.74], [-8.72, 1.02, 27.06], [-2.22, -6.17, 25.57], [-3.33, -4.04, 36.69], [-5.48, -5.07, 35.21], [-3.33, -4.05, 33.51], [-5.48, -5.06, 31.92], [-3.33, -4.05, 30.3], [-5.49, -5.06, 28.75], [-3.33, -4.05, 27.05], [-5.5, -5.07, 25.61], [-6.56, -3.03, 36.69], [-8.71, -4.05, 35.21], [-6.55, -3.03, 33.51], [-8.71, -4.05, 31.92], [-6.56, -3.04, 30.32], [-8.73, -4.06, 28.72], [-6.56, -3.03, 27.13], [-8.51, -3.89, 25.59], [-9.78, -2.01, 36.69], [-3.33, -9.12, 35.21], [-9.78, -2.02, 33.51], [-3.33, -9.12, 31.92], [-9.79, -2.03, 30.31], [-3.33, -9.14, 28.71], [-9.79, -2.05, 27.09], [-3.38, -8.92, 25.59], [-4.41, -7.09, 36.69], [-6.56, -8.11, 35.21], [-4.4, -7.09, 33.51], [-6.56, -8.11, 31.92], [-4.41, -7.09, 30.31], [-6.57, -8.12, 28.72], [-4.39, -7.08, 27.09], [-6.47, -8.07, 25.58], [-7.63, -6.07, 36.69], [-9.79, -7.1, 35.21], [-7.63, -6.08, 33.51], [-9.79, -7.09, 31.92], [-7.64, -6.08, 30.29], [-9.79, -7.09, 28.7], [-7.65, -6.09, 27.05], [-9.79, -7.22, 25.64], [-10.86, -5.06, 36.69], [-0.11, 0.0, 35.21], [-10.86, -5.06, 33.51], [-0.1, 0.01, 31.92], [-10.86, -5.07, 30.24], [-0.09, 0.02, 28.7], [-10.87, -5.08, 26.88], [-0.23, -0.15, 25.52], [-5.48, -10.13, 36.69], [-3.33, 1.02, 35.21], [-5.48, -10.13, 33.51], [-3.33, 1.02, 31.92], [-5.48, -10.14, 30.29], [-3.34, 1.02, 28.72], [-5.48, -10.14, 27.04], [-3.26, 0.91, 25.56]], "largest_force_eV_per_A": 0.035}, "notes_on_the_results": {"warnings": ["The joined cell has rearranged, moving an atom of Zn in ZnTe by 3.0 Å, and another search could end elsewhere.", "The crystals have begun to react or mix, and the values include that. These atoms have lost at least half of their shortest bonds to their own crystal, and are bonded to the other: 2 Zn of ZnTe (from Te to Ru)."]}, "run_times": ["structure search with the learned potential PET-MAD and D3 (186 atoms): 361 s on 16 vCPUs (AMD EPYC).", "r²SCAN+rVV10 potentials and edges of a bulk crystal in our DFT code (2 atoms): 4 s on 16 vCPUs (AMD EPYC).", "HSE06 band edges of a bulk crystal in our DFT code (2 atoms): 26 s on 16 vCPUs (Intel Xeon).", "r²SCAN+rVV10 relaxation of a slab in our DFT code, 4 runs (96 to 186 atoms): 1,011 to 4,801 s each on 16 vCPUs (AMD EPYC).", "r²SCAN+rVV10 single point of a slab in our DFT code, 2 runs (186 atoms): 423 to 525 s each on 60 vCPUs (AMD EPYC).", "r²SCAN+rVV10 relaxation of a slab in our DFT code, 2 runs (90 to 186 atoms): 82 to 1,598 s each on 16 vCPUs (AMD EPYC).", "r²SCAN+rVV10 single point of a slab in our DFT code (90 atoms): 158 s on 16 vCPUs (AMD EPYC).", "r²SCAN+rVV10 single point of a slab in our DFT code, 2 runs (96 atoms): 783 to 840 s each on 16 vCPUs (AMD EPYC)."]}